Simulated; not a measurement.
{"what": "One F atom of 25 eV hits amorphous SiO₂ with 1.4 free OH per nm², along the normal, as an ion from a plasma would", "aimed_at": "a point 0.1 Å from the highest Si atom", "series": "Other records change one of the energy, the projectile, the angle, the aim and the surface.", "method": "Born–Oppenheimer dynamics on r²SCAN forces from plane-wave PAW DFT in VASP, at a cutoff of 400 eV. Our script moved the atoms by velocity Verlet, with a varying time step. The slab was relaxed in r²SCAN and starts at rest, with no thermal or zero-point motion. The F arrives as a neutral atom with 25 eV far from the surface, and stands for an ion that has been neutralised on its way in. The atoms at the slab's back are on weak springs, with friction and a mass of at least 16 daltons, so that they take up the shock as a deep solid would. Atoms over 6.8 Å to the side of the first contact have a weaker friction, which takes up what would have spread sideways, unless the projectile has touched them or they're off their sites. Spin-polarised states are tried as atoms come loose. If a trial's state is lower, and the atom or group that gains the moment is loose, that gets the difference back as motion, having been pulled back by too high a state. Otherwise the difference is lost. Whatever comes clear of the slab is taken out of the cell, and its energy is corrected for the rest of its way by calculating it and the slab apart. The run ends 60 fs after the last atom had 1 eV or was on its way out, or at a limit of time or steps. It goes on for up to 510 fs after the hardest collision while a halogen, or a projectile heavier than He, is driven in and most of the energy is potential, since it may then rebound. If a bond has changed, an atom other than H is over 2 Å from its place, or the slab has gained or lost an atom, it's then relaxed with its back held, which is a sudden quench.", "surface": "The slab was cut from a glass that the learned potential PET-MAD-S 1.6 quenched from the melt, and that r²SCAN+rVV10 relaxed to zero stress. Its lower part is held, and the cut bonds there are capped with H or OH. That potential chose which silanols to condense, and annealed the top, and r²SCAN+rVV10 then chose among several forms. This is one patch of 1.5 nm² of one glass, whose sites differ from each other and from other patches'. It has strained small rings, and hollows about 5 Å deep. Its two silanols are a vicinal pair, with no hydrogen bond. One top Si is strongly flattened, and may be unusually reactive. For this impact it was repeated sideways, to 2 times the area. The cell is Si₅₈O₁₁₆H₁₆, over 290 Å², and 10.0 Å thick. Here only 38 atoms count as its back, and the rest are free.", "no_result": "The electrons didn't converge after 52 fs of a trajectory.", "run_times": ["r²SCAN relaxation in VASP, 2 runs (190 atoms): 3,736 to 6,048 s each on 32 vCPUs (Intel Xeon).", "single points of a free atom or molecule in VASP, in several spin states (r²SCAN) (1 atoms): 80 s on 16 vCPUs (AMD EPYC).", "a leg of a r²SCAN trajectory in VASP, 4 runs (191 atoms): 7,471 to 17,354 s each on 32 vCPUs (AMD EPYC, Intel Xeon).", "a leg of a trajectory in VASP, with no result: 8,857 s on 32 vCPUs (Intel Xeon)."]}